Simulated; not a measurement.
{"material": "Fm-3m NdN(100) on P-62m CaP(10-10)", "family": "junctions of semiconductors and insulators", "design": {"substrate": "CaP", "film": "NdN", "fit": 1}, "method": "One abrupt interface between two stoichiometric slabs in vacuum, at 0 K, with the film strained to the substrate. Indices are on the axes of each space group's standard setting. Each crystal was relaxed beforehand in r²SCAN+rVV10 in VASP. The learned potential PET-MAD ranked its faces and endings, and with D3 chose the arrangement, and but for magnetic metals and some other magnets set the film's thinning and inner displacements and each slab's far face, which DFT holds as they are. r²SCAN+rVV10 in our DFT code (PAW, 480 eV, dipole correction) relaxed up to 6 Å on each side of the interface, and the same atoms of each slab alone, for up to three pairs of endings. The values are those of the pair with the highest work of separation less the cost of its two cuts, which is the potential's less what the bare slabs gain in DFT. Band edges are those of the unstrained bulk crystals in HSE06, plus any spin–orbit shift from r²SCAN in VASP, lined up by the atoms' potentials in each slab's middle, and followed to the interface along any field there.", "check_against_measurements": {"summary": "The valence offsets were compared with published measurements on 103 pairs, whatever face was measured, and the conduction offsets on 40, many of them derived from measured gaps. They were 0.91 and 0.93 eV off (root mean square). Half of the valence offsets were within 0.38 eV, but 19 missed by over 1 eV, and the worst by 3.9 eV. Sorted afterwards, those with a face that is said to be made neutral by a partly filled plane, or with a warning of a field, did no better than predicting no change, and those with a gap of over 6 eV were about 1.2 eV off. The work and the dipole are unchecked. About a fifth of the library was added after this comparison: most of its magnets, ordered alloys and semimetals, every crystal of over 24 atoms, and those with Pr, Nd or a noble gas.", "properties": {"valence offset": {"bar": "missed, with a mean error in a change of 0.92 eV, against a bar of 0.35 and 1.76 for predicting no change", "least_change_taken_as_resolved": "0.95 eV"}, "conduction offset": {"bar": "missed, with a mean error in a change of 0.70 eV, against a bar of 0.35 and 1.42 for predicting no change", "least_change_taken_as_resolved": "0.95 eV"}}}, "warnings": ["The 4f electrons of Nd are held in the core, as for a trivalent atom, by pslibrary's PAW files with an added f projector that was set by agreement with VASP.", "In real NdN, 4f levels can lie inside this gap, which may then be narrower, and neither code has them.", "Nothing tests how far the two crystals would react in time, or whether this interface could be grown. Other faces, endings or oxygen contents can give very different values."], "caution": "Some of these results are doubtful; see the notes after them.", "substrate": {"formula": "CaP", "space_group": "P-62m", "lattice_lengths_A": [7.626, 7.626, 5.704], "face": "(10-10)", "cells_in_the_ending": 1, "outer_planes_before_relaxing": "CaP₂, Ca at 0.3 Å, Ca₂P₂ at 2.4 Å", "on_the_relaxed_bare_face": "each element's outermost atom lies at a depth of 0.0 Å for Ca and 0.0 Å for P", "hse06_gap_eV": 1.03, "r2scan_rvv10_gap_without_spin_orbit_coupling_eV": 0.59, "spin_orbit_coupling_included": false, "bare_ionisation_energy_eV": 3.34, "bare_electron_affinity_eV": 2.31}, "film": {"formula": "NdN", "space_group": "Fm-3m", "lattice_lengths_A": [5.144, 5.144, 5.144], "face": "(100)", "cells_in_the_ending": 1, "outer_planes_before_relaxing": "NdN, NdN at 2.6 Å", "on_the_relaxed_bare_face": "each element's outermost atom lies at a depth of 0.0 Å for Nd and 0.1 Å for N", "note": "The lattice lengths are the unstrained crystal's, and the bare levels the strained film's.", "hse06_gap_eV": 0.5, "r2scan_rvv10_gap_without_spin_orbit_coupling_eV": 0.09, "spin_orbit_coupling_included": true, "bare_ionisation_energy_eV": 4.05, "bare_electron_affinity_eV": 3.55}, "fit": "6 cells of NdN(100) on 2 of CaP(10-10), with [011] along [1-210], in 87.0 Å² and 204 atoms; the film is strained by +4.8% and +4.5% in the plane and −2.3% along its normal", "values": {"valence_offset_eV": -0.95, "conduction_offset_eV": -1.48, "work_of_separation_J_per_m2": 1.08, "shortest_distance_across_A": 2.56, "interface_dipole_eV": -0.24, "alignment": "a broken gap (type III), with the lower conduction edge in NdN and the higher valence edge in CaP"}, "standard_errors": {"valence_offset_eV": 0.2, "conduction_offset_eV": 0.2, "interface_dipole_eV": 0.2}, "definitions": {"valence_offset_eV": "The film's valence edge less the substrate's.", "conduction_offset_eV": "The film's conduction edge less the substrate's.", "work_of_separation_J_per_m2": "The energy to part the interface into two relaxed slabs, with the film still strained.", "shortest_distance_across_A": "The shortest distance between an atom of the substrate and one of the film.", "interface_dipole_eV": "How far joining raises the film's levels against the substrate's, from where a common vacuum level puts them.", "standard_errors": "Rough allowances for tied endings, a field in a slab, charge in r²SCAN's bands or a semimetal's gap on the k-mesh. They aren't statistical, and leave out the method's own error."}, "search": ["the learned potential PET-MAD, with D3's dispersion, relaxed 32 placings, and has a work of separation of 1.09 J/m² for this one", "CaP ends, before relaxing and in one cell of its face, in CaP₂, Ca at 0.3 Å, Ca₂P₂ at 2.4 Å", "NdN ends, before relaxing and in one cell of its face, in NdN, NdN at 2.6 Å", "the potential has no spin, and was given La in place of Nd"], "other_endings": [], "bonding": "shortest distance across 2.56 Å (N–Ca, the film's atom first); contacts within 1.17 times their covalent radii and 0.7 Å of both atoms' shortest: N–Ca 3.4 per nm² at 2.56–2.65 Å, Nd–P 5.7 per nm² at 2.91–3.58 Å, Nd–Ca 2.3 per nm² at 3.32–3.42 Å", "structure": {"cell_A": [[0.0, 7.626, 0.0], [-11.408, 0.0, 0.0], [0.0, 0.0, 60.48]], "symbols": "Ca P P Ca Ca Ca P P Ca P P Ca Ca P P Ca Ca Ca P P Ca P P Ca Ca P P Ca Ca Ca P P Ca P P Ca Ca P P Ca Ca Ca P P Ca P P Ca Ca P P Ca Ca Ca P P Ca P P Ca Ca P P Ca Ca Ca P P Ca P P Ca Ca P P Ca Ca Ca P P Ca P P Ca Ca P P Ca Ca Ca P P Ca P P Ca Nd N Nd N Nd N Nd N Nd N Nd N Nd N Nd N Nd N Nd N Nd N Nd N Nd N Nd N Nd N Nd N Nd N Nd N Nd N Nd N Nd N Nd N Nd N Nd N Nd N Nd N Nd N Nd N Nd N Nd N Nd N Nd N Nd N Nd N Nd N Nd N Nd N Nd N Nd N Nd N Nd N Nd N Nd N Nd N Nd N Nd N Nd N Nd N Nd N Nd N Nd N Nd N Nd N Nd N", "substrate_atoms": 96, "positions_from_the_learned_potential_A": [[-2.85, 5.47, 6.68], [-1.11, 7.57, 6.71], [-4.6, 7.57, 6.71], [-5.7, 2.43, 6.96], [-5.71, 6.14, 8.92], [-2.85, 1.05, 8.85], [-1.73, 3.79, 8.8], [-3.98, 3.79, 8.8], [-5.7, 2.62, 10.91], [-1.15, 0.0, 11.06], [-4.56, 0.0, 11.06], [-2.85, 5.18, 11.22], [-2.85, 1.36, 13.1], [-1.15, 3.81, 13.26], [-4.56, 3.81, 13.26], [-5.7, 6.45, 13.43], [-5.7, 2.35, 15.46], [-2.85, 4.9, 15.46], [-1.73, 7.63, 15.46], [-3.97, 7.63, 15.46], [-5.7, 6.45, 17.5], [-1.15, 3.81, 17.66], [-4.56, 3.81, 17.66], [-2.85, 1.36, 17.82], [-2.85, 5.18, 19.71], [-1.15, 7.63, 19.87], [-4.56, 7.63, 19.87], [-5.7, 2.64, 20.03], [-5.7, 6.16, 22.07], [-2.85, 1.09, 22.07], [-1.73, 3.81, 22.07], [-3.97, 3.81, 22.07], [-5.7, 2.64, 24.1], [-1.15, 0.0, 24.27], [-4.56, 0.0, 24.27], [-2.85, 5.18, 24.43], [-2.84, 1.36, 26.33], [-1.14, 3.81, 26.41], [-4.56, 3.84, 26.39], [-5.71, 6.45, 26.63], [-5.71, 2.35, 28.5], [-2.82, 4.95, 28.54], [-1.72, 7.61, 28.85], [-3.97, 0.06, 28.71], [-5.7, 6.41, 30.57], [-1.15, 3.75, 30.56], [-4.59, 3.93, 30.52], [-3.08, 1.7, 31.02], [-8.56, 5.47, 6.68], [-6.82, 7.57, 6.71], [-10.3, 7.57, 6.71], [-11.41, 2.43, 6.96], [-0.0, 6.14, 8.92], [-8.56, 1.05, 8.85], [-7.43, 3.79, 8.8], [-9.68, 3.79, 8.8], [-11.41, 2.62, 10.91], [-6.85, 0.0, 11.06], [-10.26, 0.0, 11.06], [-8.56, 5.18, 11.22], [-8.56, 1.36, 13.1], [-6.85, 3.81, 13.26], [-10.26, 3.81, 13.26], [0.0, 6.45, 13.43], [0.0, 2.35, 15.46], [-8.56, 4.9, 15.46], [-7.44, 7.63, 15.46], [-9.67, 7.63, 15.46], [0.0, 6.45, 17.5], [-6.85, 3.81, 17.66], [-10.26, 3.81, 17.66], [-8.56, 1.36, 17.82], [-8.56, 5.18, 19.71], [-6.85, 7.63, 19.87], [-10.26, 7.63, 19.87], [0.0, 2.64, 20.03], [0.0, 6.16, 22.07], [-8.56, 1.09, 22.07], [-7.44, 3.81, 22.07], [-9.67, 3.81, 22.07], [0.0, 2.64, 24.1], [-6.85, 0.0, 24.27], [-10.26, 0.0, 24.27], [-8.56, 5.18, 24.43], [-8.56, 1.35, 26.32], [-6.86, 3.84, 26.4], [-10.25, 3.82, 26.43], [-11.41, 6.45, 26.68], [-11.4, 2.25, 28.55], [-8.6, 4.91, 28.63], [-7.43, 0.03, 28.7], [-9.68, 7.58, 28.84], [-11.38, 6.24, 30.94], [-6.81, 3.91, 30.62], [-10.33, 3.67, 30.7], [-8.32, 1.65, 30.97], [-9.34, 4.02, 53.8], [-7.58, 5.72, 53.71], [-7.47, 5.88, 51.3], [-9.37, 3.99, 51.38], [-9.37, 3.97, 48.72], [-7.47, 5.88, 48.72], [-7.47, 5.88, 46.21], [-9.37, 3.97, 46.21], [-9.37, 3.97, 43.7], [-7.47, 5.88, 43.7], [-7.47, 5.88, 41.18], [-9.37, 3.97, 41.18], [-9.37, 3.97, 38.67], [-7.47, 5.88, 38.67], [-7.45, 5.85, 36.11], [-9.36, 4.02, 36.02], [-9.11, 4.11, 33.42], [-7.49, 6.0, 33.69], [-5.54, 4.02, 53.8], [-3.77, 5.72, 53.71], [-3.66, 5.88, 51.3], [-5.57, 3.99, 51.38], [-5.57, 3.97, 48.72], [-3.67, 5.88, 48.72], [-3.67, 5.88, 46.21], [-5.57, 3.97, 46.21], [-5.57, 3.97, 43.7], [-3.67, 5.88, 43.7], [-3.67, 5.88, 41.18], [-5.57, 3.97, 41.18], [-5.57, 3.97, 38.67], [-3.67, 5.88, 38.67], [-3.65, 5.82, 36.09], [-5.57, 3.91, 36.03], [-5.41, 4.08, 33.41], [-4.01, 6.04, 33.69], [-1.74, 4.02, 53.8], [-11.38, 5.72, 53.71], [-11.27, 5.88, 51.3], [-1.76, 3.99, 51.38], [-1.77, 3.97, 48.72], [-11.28, 5.88, 48.72], [-11.28, 5.88, 46.21], [-1.77, 3.97, 46.21], [-1.77, 3.97, 43.7], [-11.28, 5.88, 43.7], [-11.28, 5.88, 41.18], [-1.77, 3.97, 41.18], [-1.77, 3.97, 38.67], [-11.28, 5.88, 38.67], [-11.26, 5.82, 36.09], [-1.76, 3.99, 36.06], [-1.52, 3.79, 33.48], [-11.32, 5.97, 33.48], [-9.34, 0.21, 53.8], [-7.58, 1.9, 53.71], [-7.47, 2.07, 51.3], [-9.37, 0.17, 51.38], [-9.37, 0.16, 48.72], [-7.47, 2.06, 48.72], [-7.47, 2.06, 46.21], [-9.37, 0.16, 46.21], [-9.37, 0.16, 43.7], [-7.47, 2.06, 43.7], [-7.47, 2.06, 41.18], [-9.37, 0.16, 41.18], [-9.37, 0.16, 38.67], [-7.47, 2.06, 38.67], [-7.47, 2.13, 36.07], [-9.41, 0.14, 36.09], [-9.46, 0.17, 33.72], [-7.78, 1.93, 33.51], [-5.54, 0.21, 53.8], [-3.77, 1.9, 53.71], [-3.66, 2.07, 51.3], [-5.57, 0.17, 51.38], [-5.57, 0.16, 48.72], [-3.67, 2.06, 48.72], [-3.67, 2.06, 46.21], [-5.57, 0.16, 46.21], [-5.57, 0.16, 43.7], [-3.67, 2.06, 43.7], [-3.67, 2.06, 41.18], [-5.57, 0.16, 41.18], [-5.57, 0.16, 38.67], [-3.67, 2.06, 38.67], [-3.66, 2.1, 36.08], [-5.61, 0.25, 36.07], [-5.63, 0.22, 33.71], [-3.58, 1.97, 33.49], [-1.74, 0.21, 53.8], [-11.38, 1.9, 53.71], [-11.27, 2.07, 51.3], [-1.76, 0.17, 51.38], [-1.77, 0.16, 48.72], [-11.28, 2.06, 48.72], [-11.28, 2.06, 46.21], [-1.77, 0.16, 46.21], [-1.77, 0.16, 43.7], [-11.28, 2.06, 43.7], [-11.28, 2.06, 41.18], [-1.77, 0.16, 41.18], [-1.77, 0.16, 38.67], [-11.28, 2.06, 38.67], [-11.23, 2.1, 36.12], [-1.82, 0.08, 36.1], [-1.81, 0.08, 33.72], [-0.12, 1.85, 33.79]], "relaxed_positions_A": [[-2.85, 5.47, 6.68], [-1.11, 7.57, 6.71], [-4.6, 7.57, 6.71], [-5.7, 2.43, 6.96], [-5.71, 6.14, 8.92], [-2.85, 1.05, 8.85], [-1.73, 3.79, 8.8], [-3.98, 3.79, 8.8], [-5.7, 2.62, 10.91], [-1.15, 0.0, 11.06], [-4.56, 0.0, 11.06], [-2.85, 5.18, 11.22], [-2.85, 1.36, 13.1], [-1.15, 3.81, 13.26], [-4.56, 3.81, 13.26], [-5.7, 6.45, 13.43], [-5.7, 2.35, 15.46], [-2.85, 4.9, 15.46], [-1.73, 7.63, 15.46], [-3.97, 7.63, 15.46], [-5.7, 6.45, 17.5], [-1.15, 3.81, 17.66], [-4.56, 3.81, 17.66], [-2.85, 1.36, 17.82], [-2.85, 5.18, 19.71], [-1.15, 7.63, 19.87], [-4.56, 7.63, 19.87], [-5.7, 2.64, 20.03], [-5.7, 6.16, 22.07], [-2.85, 1.09, 22.07], [-1.73, 3.81, 22.07], [-3.97, 3.81, 22.07], [-5.7, 2.64, 24.1], [-1.15, 0.0, 24.27], [-4.56, 0.0, 24.27], [-2.85, 5.18, 24.43], [-2.84, 1.37, 26.34], [-1.14, 3.82, 26.42], [-4.56, 3.84, 26.4], [-5.71, 6.46, 26.65], [-5.71, 2.36, 28.53], [-2.82, 4.95, 28.58], [-1.73, 7.63, 28.84], [-3.97, 0.06, 28.73], [-5.69, 6.39, 30.61], [-1.16, 3.78, 30.59], [-4.59, 3.92, 30.55], [-3.07, 1.71, 31.03], [-8.56, 5.47, 6.68], [-6.82, 7.57, 6.71], [-10.3, 7.57, 6.71], [-11.41, 2.43, 6.96], [-0.0, 6.14, 8.92], [-8.56, 1.05, 8.85], [-7.43, 3.79, 8.8], [-9.68, 3.79, 8.8], [-11.41, 2.62, 10.91], [-6.85, 0.0, 11.06], [-10.26, 0.0, 11.06], [-8.56, 5.18, 11.22], [-8.56, 1.36, 13.1], [-6.85, 3.81, 13.26], [-10.26, 3.81, 13.26], [0.0, 6.45, 13.43], [0.0, 2.35, 15.46], [-8.56, 4.9, 15.46], [-7.44, 7.63, 15.46], [-9.67, 7.63, 15.46], [0.0, 6.45, 17.5], [-6.85, 3.81, 17.66], [-10.26, 3.81, 17.66], [-8.56, 1.36, 17.82], [-8.56, 5.18, 19.71], [-6.85, 7.63, 19.87], [-10.26, 7.63, 19.87], [0.0, 2.64, 20.03], [0.0, 6.16, 22.07], [-8.56, 1.09, 22.07], [-7.44, 3.81, 22.07], [-9.67, 3.81, 22.07], [0.0, 2.64, 24.1], [-6.85, 0.0, 24.27], [-10.26, 0.0, 24.27], [-8.56, 5.18, 24.43], [-8.56, 1.36, 26.33], [-6.87, 3.84, 26.42], [-10.25, 3.82, 26.44], [-11.41, 6.46, 26.69], [-11.41, 2.29, 28.59], [-8.6, 4.92, 28.66], [-7.43, 0.03, 28.72], [-9.67, 7.61, 28.84], [-11.38, 6.26, 30.96], [-6.82, 3.92, 30.67], [-10.33, 3.7, 30.76], [-8.33, 1.67, 30.98], [-9.34, 4.01, 53.68], [-7.57, 5.7, 53.59], [-7.46, 5.87, 51.19], [-9.36, 3.98, 51.26], [-9.37, 3.96, 48.6], [-7.47, 5.86, 48.6], [-7.47, 5.86, 46.09], [-9.37, 3.96, 46.09], [-9.37, 3.96, 43.58], [-7.47, 5.86, 43.58], [-7.47, 5.86, 41.07], [-9.37, 3.96, 41.07], [-9.37, 3.96, 38.55], [-7.47, 5.86, 38.55], [-7.44, 5.84, 36.04], [-9.34, 4.01, 35.98], [-9.1, 4.12, 33.43], [-7.59, 6.05, 33.67], [-5.53, 4.01, 53.68], [-3.77, 5.7, 53.59], [-3.66, 5.87, 51.19], [-5.56, 3.98, 51.26], [-5.57, 3.96, 48.6], [-3.67, 5.86, 48.6], [-3.67, 5.86, 46.09], [-5.57, 3.96, 46.09], [-5.57, 3.96, 43.58], [-3.67, 5.86, 43.58], [-3.67, 5.86, 41.07], [-5.57, 3.96, 41.07], [-5.57, 3.96, 38.55], [-3.67, 5.86, 38.55], [-3.63, 5.8, 36.02], [-5.53, 3.89, 36.0], [-5.37, 4.0, 33.39], [-4.04, 6.01, 33.66], [-1.73, 4.01, 53.68], [-11.38, 5.7, 53.59], [-11.26, 5.87, 51.19], [-1.76, 3.98, 51.26], [-1.76, 3.96, 48.6], [-11.27, 5.86, 48.6], [-11.27, 5.86, 46.09], [-1.76, 3.96, 46.09], [-1.76, 3.96, 43.58], [-11.27, 5.86, 43.58], [-11.27, 5.86, 41.07], [-1.76, 3.96, 41.07], [-1.76, 3.96, 38.55], [-11.27, 5.86, 38.55], [-11.25, 5.8, 36.03], [-1.75, 3.96, 36.01], [-1.49, 3.78, 33.48], [-11.36, 5.96, 33.53], [-9.34, 0.2, 53.68], [-7.57, 1.89, 53.59], [-7.46, 2.06, 51.19], [-9.36, 0.16, 51.26], [-9.37, 0.14, 48.6], [-7.47, 2.05, 48.6], [-7.47, 2.05, 46.09], [-9.37, 0.14, 46.09], [-9.37, 0.14, 43.58], [-7.47, 2.05, 43.58], [-7.47, 2.05, 41.07], [-9.37, 0.14, 41.07], [-9.37, 0.14, 38.55], [-7.47, 2.05, 38.55], [-7.44, 2.13, 36.01], [-9.42, 0.14, 36.05], [-9.43, 0.17, 33.74], [-7.77, 1.95, 33.55], [-5.53, 0.2, 53.68], [-3.77, 1.89, 53.59], [-3.66, 2.06, 51.19], [-5.56, 0.16, 51.26], [-5.57, 0.14, 48.6], [-3.67, 2.05, 48.6], [-3.67, 2.05, 46.09], [-5.57, 0.14, 46.09], [-5.57, 0.14, 43.58], [-3.67, 2.05, 43.58], [-3.67, 2.05, 41.07], [-5.57, 0.14, 41.07], [-5.57, 0.14, 38.55], [-3.67, 2.05, 38.55], [-3.65, 2.11, 36.02], [-5.62, 0.21, 36.02], [-5.61, 0.18, 33.72], [-3.66, 1.95, 33.52], [-1.73, 0.2, 53.68], [-11.38, 1.89, 53.59], [-11.26, 2.06, 51.19], [-1.76, 0.16, 51.26], [-1.76, 0.14, 48.6], [-11.27, 2.05, 48.6], [-11.27, 2.05, 46.09], [-1.76, 0.14, 46.09], [-1.76, 0.14, 43.58], [-11.27, 2.05, 43.58], [-11.27, 2.05, 41.07], [-1.76, 0.14, 41.07], [-1.76, 0.14, 38.55], [-11.27, 2.05, 38.55], [-11.21, 2.09, 36.06], [-1.81, 0.05, 36.05], [-1.78, 0.08, 33.74], [-0.15, 1.85, 33.76]], "largest_force_eV_per_A": 0.051}, "notes_on_the_results": {"warnings": ["The slab of CaP carries a field, by which its levels are put 0.34 eV higher at the interface than in its middle. The values are less sure for that.", "In the slab of NdN, the elements' potentials have shifted from the bulk's by amounts that differ by 0.30 eV, and their mean places its edges.", "In r²SCAN's narrower gaps the two crystals' bands overlap, so charge that passes between them may make the offsets too small."]}, "run_times": ["structure search with the learned potential PET-MAD and D3 (204 atoms): 457 s on 16 vCPUs (AMD EPYC).", "r²SCAN+rVV10 potentials and edges of a bulk crystal in our DFT code, 2 runs (2 to 12 atoms): 6 s each on 16 vCPUs (AMD EPYC, Intel Xeon).", "HSE06 band edges of a bulk crystal in our DFT code (12 atoms): 13 s on 16 vCPUs (AMD EPYC).", "HSE06 band edges of a bulk crystal in our DFT code (2 atoms): 11 s on 16 vCPUs (Intel Xeon).", "r²SCAN+rVV10 relaxation of a slab in our DFT code, 3 runs (96 to 204 atoms): 94 to 814 s each on 16 vCPUs (AMD EPYC, Intel Xeon).", "r²SCAN+rVV10 single point of a slab in our DFT code, 3 runs (96 to 204 atoms): 63 to 380 s each on 16 vCPUs (AMD EPYC)."]}